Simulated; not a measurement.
{"formula": "RaHI", "space_group": "P4/nmm", "property": "orbital make-up of the electronic states", "method": {"name": "r²SCAN+rVV10, with Löwdin's projections of the states", "program": "our DFT code", "known_error": "In our tests on 61 crystals, our DFT code and VASP agreed within 0.05 eV on a centre and 1 point on a share nine times in ten, but another choice of orbitals often changes a share by 10 to 60% of itself, and typically moves a centre by 0.1 eV, or by 0.3 for an early metal's d and 0.7 for a metal's p."}, "notes": ["Our DFT code projects the states on free atoms' orbitals, made orthogonal by Löwdin's method, and our own script averages over energy, so counts and shares are approximate.", "A shell's centre is the mean energy of the middle 80% of its filled states, over all its element's atoms, and its marks are the means around their 10% and 90% points. Its count includes its share of the bonds, so a formally empty shell has one too.", "Energies are from the valence-band top, and states are counted down to −12 eV, or −17 for I 5p. A shell may have gaps between its marks, so its centre is a mean and needn't be a level. Weight in a distant band can pull a mark far out, and the centre too.", "The shares of the highest filled and the lowest empty state are means over any states that are degenerate with them. Those within 0.3 eV can differ, since a flatter band nearby can outweigh that state.", "The rest of the states lies in shells that aren't named, such as most elements' outer s, or in no orbital, as between the atoms. Most metals' empty p shells aren't projected on, so their neighbours' counts and shares take in part of that weight.", "The empty d shell of Ra is projected on for the shares, and not for the counts.", "The d shell of Ra is wide enough to take in part of the neighbours' states, so its weight in the filled states can be too high.", "These states are calculated without spin–orbit coupling, which would split I 5p.", "The remaining notes are on the crystal's structure and ground state.", "Nearly all the compounds of Ra from which the hull is built are copies of like elements' compounds, so a missing competing phase is likelier than usual.", "The gap in r²SCAN+rVV10 is typically 20 to 30% too narrow, by our tests.", "With spin–orbit coupling a gap in r²SCAN+rVV10 is usually too narrow, so it needn't be nearer the real one than the gap without."], "structure": {"origin_choice": 2, "cell": {"a": 4.867, "c": 7.799}, "sites": [["Ra", "2c", 0.25, 0.25, 0.1763], ["H", "2a", 0.75, 0.25, 0], ["I", "2c", 0.25, 0.25, 0.6586]], "relaxed_in": "r²SCAN+rVV10", "starting_structure": "a guess, made by putting other elements into another crystal's structure, with its cell estimated from like compounds, by learned potentials and a fit to DFT's volumes"}, "values": {"filled_shells": {"H 1s": {"electrons_per_atom": 1.7, "centre_eV": -0.93, "lower_mark_eV": -3.2, "upper_mark_eV": -0.4}, "I 5p": {"electrons_per_atom": 5.7, "centre_eV": -1.89, "lower_mark_eV": -2.7, "upper_mark_eV": -1.1}}, "shares_within_0.3_eV_of_the_valence_band_top_percent": {"I 5p": 47, "H 1s": 39, "Ra 6d": 5, "the rest": 8}, "shares_within_0.3_eV_of_the_conduction_band_bottom_percent": {"Ra 6d": 88, "I 5p": 1, "the rest": 10}, "shares_of_the_highest_filled_state_percent": {"I 5p": 53, "H 1s": 37, "Ra 6d": 4, "the rest": 6}, "shares_of_the_lowest_empty_state_percent": {"Ra 6d": 90, "the rest": 10}}, "ground_state": {"method": "r²SCAN+rVV10", "program": "our DFT code", "energy_above_hull_meV_per_atom": 0, "magnetic_order": "none"}, "run_times": {"this_property": ["Our DFT code, r²SCAN+rVV10 single point with density of states, 2 runs (6 atoms, 100 k-points, 1,008-point k-mesh for the density of states): 13 to 14 s each on 16 vCPUs (Intel Xeon).", "Of these, the runs added for the analysis of the shells (methods run: r²SCAN+rVV10) used 3.5 vCPU-minutes.", "Of these, the runs added for the analysis of the band edges (methods run: r²SCAN+rVV10) used 3.7 vCPU-minutes.", "A calculation may also rest on runs that weren't added for it."]}}